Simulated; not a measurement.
{"series": "Pairs of an interstitial F with a defect on a site of Si in 4H-SiC, at the charge -1", "what_changes": "the partner", "about": "These values are gathered from the members' own records, and the series may have further members that aren't given here. A pair of members is compared in the methods that have both. The methods disagree on it if two put it in opposite orders, each by more than any stated margin, and it's otherwise too close to tell if one is within that margin. Signs are counted likewise. A percentage is null where the mean size is within the margin. Agreement between methods doesn't show that they're right.", "quantities": [{"quantity": "the relaxation volume with the Fermi level tied to the valence band's edge, in Å³", "methods_and_checks": ["Plane-wave PAW DFT, from supercells' stresses, with each method on its own lattice. Against measurements, and as a share of their mean size, HSE06 missed the volumes of 12 dopants in Si, Ge, GaAs and diamond by 20% on average, the pressure shifts of 16 levels in Si, Ge, GaAs and InP by 19%, and the traceless dipoles of 6 defects in Si and diamond by 26%, with every clear sign right. Most of those levels' shifts are largely the band's own. No other host was checked, and so no oxide or nitride."], "members": [{"member": "Be on a site of Si", "HSE06": 8.1, "DD-r²SCAN": 8.2, "r²SCAN": 8.2}, {"member": "Mg on a site of Si", "HSE06": 16.0, "DD-r²SCAN": 16.0, "HSEsol": 15.6}, {"member": "Ti on a site of Si", "HSE06": 13.9, "DD-r²SCAN": 14.0, "r²SCAN": 14.2}, {"member": "a vacancy of Si", "HSE06": 7.2, "DD-r²SCAN": 7.1, "r²SCAN": 7.1}, {"member": "vanadium on a site of Si", "HSE06": 12.2, "DD-r²SCAN": 12.4, "r²SCAN": 12.5}], "agreement": {"margin": 0.7, "all methods": {"on_each_member's_sign": {"agree": 5, "disagree": 0}, "on_each_pair's_order": {"agree": 10, "disagree": 0}}, "DD-r²SCAN against HSE06": {"on_each_member's_sign": {"agree": 5, "disagree": 0}, "on_each_pair's_order": {"agree": 10, "disagree": 0}, "mean_difference": 0.06, "mean_absolute_difference_as_percent_of_the_mean_size": 0.9, "mean_absolute_difference_in_changes_between_members_as_percent_of_their_mean_size": 3.0}, "r²SCAN against HSE06": {"on_each_member's_sign": {"agree": 4, "disagree": 0}, "on_each_pair's_order": {"agree": 6, "disagree": 0}, "mean_difference": 0.15, "mean_absolute_difference_as_percent_of_the_mean_size": 1.9, "mean_absolute_difference_in_changes_between_members_as_percent_of_their_mean_size": 5.8}}}]}